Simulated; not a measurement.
{"material": "R-3m Sb₂Te₃(0001) on Fm-3m PbSe(111)", "family": "junctions of semiconductors and insulators", "design": {"substrate": "PbSe", "film": "Sb2Te3", "fit": 1}, "method": "One abrupt interface between two stoichiometric slabs in vacuum, at 0 K, with the film strained to the substrate. Indices are on the axes of each space group's standard setting. Each crystal was relaxed beforehand in r²SCAN+rVV10 in VASP. The learned potential PET-MAD ranked its faces and endings, and with D3 chose the arrangement, and but for magnetic metals and some other magnets set the film's thinning and inner displacements and each slab's far face, which DFT holds as they are. r²SCAN+rVV10 in our DFT code (PAW, 480 eV, dipole correction) relaxed up to 6 Å on each side of the interface, and the same atoms of each slab alone, for up to three pairs of endings. The values are those of the pair with the highest work of separation less the cost of its two cuts, which is the potential's less what the bare slabs gain in DFT. Band edges are those of the unstrained bulk crystals in HSE06, plus any spin–orbit shift, lined up by the atoms' potentials in each slab's middle, and followed to the interface along any field there. The spin–orbit shifts of PbSe and Sb₂Te₃ are HSE06's own, on that build. They're how far the whole zone's edges move, against the mean potential, when the coupling is turned on.", "check_against_measurements": {"summary": "The valence offsets were compared with published measurements on 103 pairs, whatever face was measured, and the conduction offsets on 40, many of them derived from measured gaps. They were 0.91 and 0.93 eV off (root mean square). Half of the valence offsets were within 0.38 eV, but 19 missed by over 1 eV, and the worst by 3.9 eV. Sorted afterwards, those with a face that is said to be made neutral by a partly filled plane, or with a warning of a field, did no better than predicting no change, and those with a gap of over 6 eV were about 1.2 eV off. The work and the dipole are unchecked. About a fifth of the library was added after this comparison: most of its magnets, ordered alloys and semimetals, every crystal of over 24 atoms, and those with Pr, Nd or a noble gas.", "properties": {"valence offset": {"bar": "missed, with a mean error in a change of 0.92 eV, against a bar of 0.35 and 1.76 for predicting no change", "least_change_taken_as_resolved": "0.95 eV"}, "conduction offset": {"bar": "missed, with a mean error in a change of 0.70 eV, against a bar of 0.35 and 1.42 for predicting no change", "least_change_taken_as_resolved": "0.95 eV"}}}, "known_limit": "Our DFT code often warns that a k-mesh, which is shifted off Γ, lacks the crystal's symmetry. For 107 bulk crystals with that warning, the HSE06 gaps were within 0.1 eV of VASP's. Its effect on the slabs is untested.", "warnings": ["Nothing tests how far the two crystals would react in time, or whether this interface could be grown. Other faces, endings or oxygen contents can give very different values."], "caution": "Some of these results are doubtful; see the notes after them.", "substrate": {"formula": "PbSe", "space_group": "Fm-3m", "lattice_lengths_A": [6.145, 6.145, 6.145], "face": "(111)", "cells_in_the_ending": 2, "outer_planes_before_relaxing": "Pb, Se₂ at 1.8 Å", "on_the_relaxed_bare_face": "each element's outermost atom lies at a depth of 0.0 Å for Pb and 1.3 Å for Se", "hse06_gap_eV": 0.15, "r2scan_rvv10_gap_without_spin_orbit_coupling_eV": 0.57, "spin_orbit_coupling_included": true, "bare_ionisation_energy_eV": 4.07, "bare_electron_affinity_eV": 3.92}, "film": {"formula": "Sb2Te3", "space_group": "R-3m", "lattice_lengths_A": [4.282, 4.282, 31.137], "face": "(0001)", "cells_in_the_ending": 1, "outer_planes_before_relaxing": "Te, Sb at 1.7 Å", "on_the_relaxed_bare_face": "each element's outermost atom lies at a depth of 0.0 Å for Te and 1.7 Å for Sb", "note": "The lattice lengths are the unstrained crystal's, and the bare levels the strained film's.", "hse06_gap_eV": null, "r2scan_rvv10_gap_without_spin_orbit_coupling_eV": 0.32, "spin_orbit_coupling_included": true, "bare_ionisation_energy_eV": null, "bare_electron_affinity_eV": null}, "fit": "2 cells of Sb₂Te₃(0001) on 2 of PbSe(111), with [1-210] along [1-10], in 32.7 Å² and 58 atoms; the film is strained by +1.5% and +1.5% in the plane and −1.8% along its normal", "values": {"valence_offset_eV": null, "conduction_offset_eV": null, "work_of_separation_J_per_m2": 0.36, "shortest_distance_across_A": 3.45, "interface_dipole_eV": null, "alignment": null}, "standard_errors": {"valence_offset_eV": null, "conduction_offset_eV": null, "interface_dipole_eV": null}, "definitions": {"valence_offset_eV": "The film's valence edge less the substrate's.", "conduction_offset_eV": "The film's conduction edge less the substrate's.", "work_of_separation_J_per_m2": "The energy to part the interface into two relaxed slabs, with the film still strained.", "shortest_distance_across_A": "The shortest distance between an atom of the substrate and one of the film.", "interface_dipole_eV": "How far joining raises the film's levels against the substrate's, from where a common vacuum level puts them.", "standard_errors": "Rough allowances for tied endings, a field in a slab, charge in r²SCAN's bands or a semimetal's gap on the k-mesh. They aren't statistical, and leave out the method's own error."}, "search": ["the learned potential PET-MAD, with D3's dispersion, relaxed 32 placings, and has a work of separation of 0.43 J/m² for this one", "PbSe(111) is made neutral by a partly filled outer plane, and ends, before relaxing and in 2 cells of its face, in Pb, Se₂ at 1.8 Å", "Sb₂Te₃ ends, before relaxing and in one cell of its face, in Te, Sb at 1.7 Å"], "other_endings": [], "bonding": "shortest distance across 3.45 Å (Te–Pb, the film's atom first); contacts within 1.17 times their covalent radii and 0.7 Å of both atoms' shortest: none", "structure": {"cell_A": [[-2.173, 3.763, 0.0], [-6.518, -3.763, 0.0], [0.0, 0.0, 67.2]], "symbols": "Pb Se Se Pb Pb Se Se Pb Pb Se Se Pb Pb Se Se Pb Pb Se Se Pb Pb Se Se Pb Pb Se Se Pb Te Sb Te Sb Te Te Sb Te Sb Te Te Sb Te Sb Te Te Sb Te Sb Te Te Sb Te Sb Te Te Sb Te Sb Te", "substrate_atoms": 28, "positions_from_the_learned_potential_A": [[-4.45, 2.45, 6.51], [-4.28, -2.46, 8.01], [-2.26, 1.2, 7.89], [-2.18, 3.75, 9.83], [-4.4, -0.03, 9.69], [-2.12, -1.22, 11.58], [-6.57, -1.28, 11.52], [-4.35, -2.51, 13.33], [-2.17, 1.25, 13.33], [-0.0, -0.0, 15.1], [-4.35, -0.0, 15.1], [-2.17, -1.25, 16.87], [-6.52, -1.25, 16.87], [-4.35, -2.51, 18.65], [-2.17, 1.25, 18.65], [-0.0, -0.0, 20.42], [-4.35, -0.0, 20.42], [-2.17, -1.25, 22.19], [-6.52, -1.25, 22.19], [-4.35, -2.51, 23.97], [-2.17, 1.25, 23.97], [-6.48, -3.74, 25.7], [-4.39, -0.02, 25.65], [-2.12, -1.22, 27.6], [-6.53, -1.27, 27.5], [-4.31, -2.49, 29.28], [-2.19, 1.25, 29.23], [-4.26, 0.04, 30.71], [-4.37, -0.02, 60.69], [-6.55, 1.24, 59.02], [-6.54, -1.27, 57.07], [-2.19, 3.75, 55.13], [-6.54, 1.24, 53.46], [-6.54, -1.27, 50.5], [-4.37, -0.01, 48.82], [-6.54, 1.24, 46.87], [-6.54, -1.27, 44.93], [-2.2, 3.75, 43.26], [-6.54, 1.24, 40.3], [-6.54, -1.27, 38.62], [-4.36, -0.01, 36.67], [-4.38, -2.53, 34.69], [-6.57, -1.28, 33.04], [-2.2, 3.75, 60.69], [-2.2, 1.24, 59.02], [-4.37, 2.49, 57.07], [-4.37, -0.02, 55.13], [-2.2, 1.24, 53.46], [-4.37, 2.5, 50.5], [-0.02, -0.01, 48.82], [-2.2, 1.24, 46.87], [-4.37, 2.49, 44.93], [-4.37, -0.02, 43.26], [-2.19, 1.24, 40.3], [-2.2, -1.27, 38.62], [-0.02, -0.01, 36.66], [-2.18, 1.25, 34.81], [-2.17, -1.25, 33.1]], "relaxed_positions_A": [[-4.45, 2.45, 6.51], [-4.28, -2.46, 8.01], [-2.26, 1.2, 7.89], [-2.18, 3.75, 9.83], [-4.4, -0.03, 9.69], [-2.12, -1.22, 11.58], [-6.57, -1.28, 11.52], [-4.35, -2.51, 13.33], [-2.17, 1.25, 13.33], [0.0, 0.0, 15.1], [-4.35, 0.0, 15.1], [-2.17, -1.25, 16.87], [-6.52, -1.25, 16.87], [-4.35, -2.51, 18.65], [-2.17, 1.25, 18.65], [0.0, 0.0, 20.42], [-4.35, 0.0, 20.42], [-2.17, -1.25, 22.19], [-6.52, -1.25, 22.19], [-4.35, -2.51, 23.97], [-2.17, 1.25, 23.97], [-6.5, -3.75, 25.75], [-4.38, -0.02, 25.72], [-2.1, -1.21, 27.6], [-6.51, -1.25, 27.44], [-4.35, -2.51, 29.32], [-2.18, 1.25, 29.28], [-4.26, 0.05, 30.64], [-4.38, -0.02, 60.67], [-6.55, 1.23, 59.01], [-6.55, -1.27, 57.05], [-2.2, 3.74, 55.11], [-6.55, 1.24, 53.45], [-6.55, -1.27, 50.48], [-4.38, -0.02, 48.81], [-6.55, 1.23, 46.86], [-6.55, -1.28, 44.92], [-2.2, 3.74, 43.25], [-6.55, 1.24, 40.29], [-6.55, -1.27, 38.61], [-4.38, -0.02, 36.64], [-4.38, -2.52, 34.64], [-6.57, -1.28, 32.98], [-2.2, 3.74, 60.67], [-2.21, 1.23, 59.01], [-4.38, 2.49, 57.05], [-4.37, -0.02, 55.11], [-2.2, 1.24, 53.45], [-4.37, 2.49, 50.48], [-0.03, -0.02, 48.81], [-2.2, 1.23, 46.86], [-4.37, 2.49, 44.92], [-4.38, -0.02, 43.25], [-2.2, 1.24, 40.29], [-2.21, -1.27, 38.61], [-0.01, -0.01, 36.66], [-2.18, 1.25, 34.75], [-2.15, -1.24, 33.05]], "largest_force_eV_per_A": 0.021}, "notes_on_the_results": {"warnings": ["PbSe's bare levels, and so the dipole, are those of its partly filled plane, and may be far from a real surface's. So may the line-up, where the crystals hardly bond.", "Spin–orbit coupling may close or invert PbSe's gap, so its edges may be out by a few tenths of an eV.", "Over the whole zone, and with spin–orbit coupling, HSE06 leaves Sb₂Te₃ next to no gap, so it has no band edges to line up.", "The comparison with measurements had no search of the whole zone, and took every spin–orbit shift from r²SCAN, so it doesn't test how the edges of PbSe are found here."], "why_null": "Values of hse06_gap_eV, bare_ionisation_energy_eV, bare_electron_affinity_eV, valence_offset_eV, conduction_offset_eV, alignment and interface_dipole_eV that aren't known to be sound are left out."}, "run_times": ["structure search with the learned potential PET-MAD and D3 (58 atoms): 156 s on 16 vCPUs (Intel Xeon).", "r²SCAN+rVV10 potentials and edges of a bulk crystal in our DFT code, 2 runs (2 to 5 atoms): 4 to 5 s each on 16 vCPUs (AMD EPYC).", "HSE06 band edges of a bulk crystal in our DFT code, 2 runs (2 to 5 atoms): 6 to 10 s each on 16 vCPUs (AMD EPYC).", "r²SCAN+rVV10 relaxation of a slab in our DFT code, 3 runs (28 to 58 atoms): 15 to 135 s each on 16 vCPUs (AMD EPYC).", "r²SCAN+rVV10 single point of a slab in our DFT code, 3 runs (28 to 58 atoms): 24 to 94 s each on 16 vCPUs (AMD EPYC).", "HSE06 band edges of PbSe, at listed points and over the zone, in our DFT code (2 atoms): 9 s on 16 vCPUs (Intel Xeon).", "HSE06 band edges of PbSe over the zone, without and with spin–orbit coupling, each started from r²SCAN, in our DFT code (2 atoms): 41 s on 16 vCPUs (Intel Xeon).", "HSE06 band edges of Sb₂Te₃, at listed points and over the zone, in our DFT code (5 atoms): 10 s on 16 vCPUs (AMD EPYC).", "HSE06 band edges of Sb₂Te₃ over the zone, without and with spin–orbit coupling, each started from r²SCAN, in our DFT code (5 atoms): 398 s on 16 vCPUs (Intel Xeon)."]}